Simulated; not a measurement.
{"property": "nucleation of a metal on a surface: a small cluster, flat against heaped", "metal": "Pd", "atoms": 4, "substrate": "Pt(111)", "series": ["Pd clusters on Pt(111), by the number of atoms", "Clusters of 4 atoms on Pt(111), by the metal", "Clusters of 4 Pd atoms, by the substrate"], "slab": "The slab was cut from the bulk crystal, and its lowest 32 atoms are held. Its cell has 64 atoms.", "method": "Plane-wave PAW DFT, with a dipole correction, a 3×3 k-mesh and 0.15 eV of Gaussian smearing, from which the energies are extrapolated to none. r²SCAN+rVV10 (cutoff 570 eV) chose the structures. RPBE (420 eV) and PBEsol (420 eV) relaxed those again wherever they give a value, with no wider search. Each of these has its own lattice constant. In the DFT code each final energy had a search for lower electronic states with collinear spins, which doesn't try every magnetic order. There is no spin–orbit, zero-point or thermal term, and no vibrations were calculated. The free atom is in each method's lowest state, which needn't be the real atom's.", "search": "The learned potentials PET-MAD-S v1.6.0 and PET-OMat-S v1.0.0 (with D3) relaxed 200 random, grown and altered starts, and any that split or came within 4.3 Å of its periodic image was dropped. r²SCAN+rVV10 at 450 eV on a 2×2 k-mesh shifted off Γ began to relax 15 of their low structures, and went on with 5, of which 3 had the full settings. A potential also chose some of the relaxations' steps, but every structure here ends on DFT's own forces (at most 0.06 eV/Å, or 0.08 in the other relaxed methods).", "definitions": "A cluster is heaped if an atom sits on top of others, or stands over 1.2 Å above one and clearly further from the slab, so an upright one counts. Any other is called flat, and can be tilted, puckered or even three-dimensional. Either may be a saddle. One under which a bond of the slab has parted counts apart, as reacted. Reactions, alloying and defects weren't searched for. But for their difference, the energies are of the lower of flat and heaped, and a positive binding is a gain.", "known_errors": "This method missed our own marks against measurements. In r²SCAN+rVV10, dimers' binding on metals had a median error of 47% (0.09 eV; always guessing the measured median gives 34%), too strong in 6 of 14, with the right sign in 10 of 11 changes over 0.1 eV. Lone atoms' binding, nearly all on metals, had a median error of 26% (0.53 eV; always guessing the measured median gives 15%), too strong in 21 of 26, with the right sign in 48 of 62 changes over 0.1 eV. Whether the flat cluster of six is the lower gave the observed wetting in 50 of 59 pairs, and wrongly said 'wets' in 9 and 'does not wet' in 0, while guessing that metals alone are wetted gets 50. No nitride, silica or passivated face was among these. A search of twice the effort from another seed, on 25 random pairs of this sort, ended over 0.1 eV lower for 8 of 129 structures and as much higher for 1 (by at most 1.2 eV, or 11% of that one's binding against free atoms). It found 6 forms that the first hadn't, and missed 3. With a denser mesh (and a metal one layer thicker) or a wider sheet, the binding per atom of 12 clusters of four against free atoms moved by at most 0.09 eV (2%). Heaped less flat moved by at most 0.11 eV (10% of its mean size), but for one case whose new search missed the lowest heap, by 2.0 eV.", "doubts": ["Bulk Pd is magnetic in r²SCAN+rVV10 and RPBE, which the real metal isn't.", "Some of these results are doubtful; see the notes after them."], "energies_eV": {"heaped less flat, for the whole cluster (positive if flat is lower)": {"r²SCAN+rVV10": 1.24, "RPBE": 0.86, "PBEsol": 1.15}, "binding per atom, against lone adatoms": {"r²SCAN+rVV10": 0.19, "RPBE": 0.11, "PBEsol": 0.25}, "binding of the last atom, against a lone adatom": {"r²SCAN+rVV10": 0.31, "RPBE": 0.17, "PBEsol": 0.4}, "energy per atom over the bulk metal": {"r²SCAN+rVV10": 0.47, "RPBE": 0.3, "PBEsol": 0.53}, "binding per atom, against free atoms": {"r²SCAN+rVV10": 3.97, "RPBE": 2.79, "PBEsol": 3.92}, "binding against two clusters, of 2 and 2 atoms": {"r²SCAN+rVV10": 0.48, "RPBE": 0.29, "PBEsol": 0.61}}, "agreement_on_the_sign": {"heaped less flat, for the whole cluster (positive if flat is lower)": "all 3 methods agree", "binding per atom, against lone adatoms": "all 3 methods agree"}, "structures_in_r²SCAN+rVV10": {"surface_cell_ang": [[11.1, 0.0], [5.55, 9.62]], "flat": {"shape": "planar", "raised_atoms": 0, "distances_between_neighbours_ang": [2.72, 2.73, 2.76, 2.77, 2.78], "each_atom's_nearest_in_the_slab_ang": ["Pt 2.63, Pt 2.65, Pt 2.68", "Pt 2.64, Pt 2.65, Pt 2.68", "Pt 2.60, Pt 2.60, Pt 2.64", "Pt 2.61, Pt 2.62, Pt 2.66"], "heights_over_the_clean_slab's_highest_atom_but_H_ang": [2.03, 2.03, 1.99, 2.01], "largest_move_of_a_slab_atom_but_H_ang": 0.12, "bader_charge_e": 0.27, "atoms'_Hirshfeld_moments_muB": [0.0, 0.0, 0.0, 0.0], "moment_of_the_cell_muB": 0.0, "work_function_eV": 4.82, "binding_within_the_cluster_lifted_off_and_frozen_eV": 5.88, "binding_of_that_frozen_cluster_to_the_slab_eV": 9.99, "distance_to_its_periodic_image_ang": 7.4, "atoms_from_its_middle_ang": ["Pd -0.70 -1.19 0.01", "Pd 0.68 1.20 0.02", "Pd 2.07 -1.20 -0.03", "Pd -2.05 1.18 -0.01"], "nearest_slab_atoms_ang": ["Pt 0.73 -2.13 -2.05", "Pt 2.22 0.45 -2.04", "Pt -3.50 0.34 -2.00", "Pt -2.03 2.88 -2.00", "Pt -2.12 -2.09 -2.01", "Pt 0.76 2.89 -2.01", "Pt 3.60 -2.06 -1.99", "Pt -0.65 0.38 -2.12"]}, "heaped": {"shape": "three-dimensional", "raised_atoms": 1, "distances_between_neighbours_ang": [2.57, 2.57, 2.57, 2.8, 2.8, 2.81], "each_atom's_nearest_in_the_slab_ang": ["Pt 2.61, Pt 2.64, Pt 2.64", "Pt 2.61, Pt 2.64, Pt 2.64", "Pt 2.61, Pt 2.64, Pt 2.64", "Pt 4.40"], "heights_over_the_clean_slab's_highest_atom_but_H_ang": [2.03, 2.03, 2.03, 4.03], "largest_move_of_a_slab_atom_but_H_ang": 0.1, "bader_charge_e": 0.3, "atoms'_Hirshfeld_moments_muB": [0.3, 0.3, 0.3, 0.3], "moment_of_the_cell_muB": 4.4, "work_function_eV": 4.81, "binding_within_the_cluster_lifted_off_and_frozen_eV": 7.31, "binding_of_that_frozen_cluster_to_the_slab_eV": 7.32, "distance_to_its_periodic_image_ang": 8.3, "atoms_from_its_middle_ang": ["Pd -1.40 -0.81 -0.50", "Pd 0.00 1.62 -0.50", "Pd 1.40 -0.81 -0.50", "Pd 0.00 0.00 1.50"], "nearest_slab_atoms_ang": ["Pt 2.85 -1.65 -2.50", "Pt 0.00 3.30 -2.50", "Pt -2.85 -1.65 -2.50", "Pt -1.46 0.85 -2.56", "Pt 0.00 -1.69 -2.56", "Pt 1.46 0.85 -2.56"]}}, "lone_adatom": {"binding_against_the_free_atom_eV": {"r²SCAN+rVV10": 3.78, "RPBE": 2.68, "PBEsol": 3.67}, "in_r²SCAN+rVV10": {"each_atom's_nearest_in_the_slab_ang": ["Pt 2.57, Pt 2.57, Pt 2.57"], "heights_over_the_clean_slab's_highest_atom_but_H_ang": [1.94], "largest_move_of_a_slab_atom_but_H_ang": 0.1, "bader_charge_e": 0.15, "atoms'_Hirshfeld_moments_muB": [0.0], "moment_of_the_cell_muB": 0.0, "work_function_eV": 5.29}}, "free_atom's_unpaired_electrons": {"r²SCAN+rVV10": 0.0, "RPBE": 0.0, "PBEsol": 0.0}, "bulk_metal_cohesive_energy_eV": {"r²SCAN+rVV10": 4.44, "RPBE": 3.09, "PBEsol": 4.44}, "clean_slab_in_r²SCAN+rVV10": {"work_function_eV": 5.83}, "other_runs": "Those of the lone adatom, the clean slab and the other references are in this pair's record of two atoms, and each smaller cluster's in its own.", "notes_on_the_results": {"doubts": ["The program questioned the state or energy of the lone adatom in r²SCAN+rVV10 (unconfirmed_nonmagnetic_state), the flat cluster of 3 in r²SCAN+rVV10 (unconfirmed_nonmagnetic_state), the flat cluster in r²SCAN+rVV10 (unconfirmed_nonmagnetic_state) and the clean slab in r²SCAN+rVV10 (unconfirmed_nonmagnetic_state)."]}, "run_times": ["search for a cluster's structures on the learned potential PET-MAD-S v1.6.0 (68 atoms): 176 s on 8 vCPUs (Intel Xeon).", "search for a cluster's structures on the learned potential PET-OMat-S v1.0.0 (68 atoms): 138 s on 8 vCPUs (Intel Xeon).", "r²SCAN+rVV10 points of a first look at a cluster (first steps chosen on PET-MAD-S v1.6.0, corrected to them), in the DFT code, 8 runs (68 atoms): 17 to 20 s each on one H100.", "r²SCAN+rVV10 points of a first look at a cluster (first steps chosen on PET-OMat-S v1.0.0, corrected to them), in the DFT code, 7 runs (68 atoms): 16 to 17 s each on one H100.", "r²SCAN+rVV10 points that relax a cluster (first steps chosen on PET-OMat-S v1.0.0, corrected to them), in the DFT code (68 atoms): 16 s on one H100.", "r²SCAN+rVV10 points that relax a cluster, with the search for lower states (first steps chosen on PET-MAD-S v1.6.0, corrected to them), in the DFT code, 3 runs (68 atoms): 80 to 181 s each on one H100.", "RPBE points that relax a cluster, with the search for lower states (first steps chosen on PET-MAD-S v1.6.0, corrected to them), in the DFT code, 2 runs (68 atoms): 31 to 35 s each on one H100.", "PBEsol points that relax a cluster, with the search for lower states (first steps chosen on PET-MAD-S v1.6.0, corrected to them), in the DFT code, 2 runs (68 atoms): 29 to 31 s each on one H100.", "r²SCAN+rVV10 single points of a cluster lifted off its slab, with the search for lower states, in the DFT code, 2 runs (4 atoms): 10 to 23 s each on one H100."]}